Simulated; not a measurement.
{"material": "F-43m SiGe(110) on C2/m PaOBr₃(001)", "family": "junctions of semiconductors and insulators", "design": {"substrate": "PaOBr3", "film": "SiGe", "fit": 1}, "method": "One abrupt interface between two stoichiometric slabs in vacuum, at 0 K, with the film strained to the substrate. Indices are on the axes of each space group's standard setting. Each crystal was relaxed beforehand in r²SCAN+rVV10 in VASP. The learned potential PET-MAD ranked its faces and endings, and with D3 chose the arrangement, and but for magnetic metals and some other magnets set the film's thinning and inner displacements and each slab's far face, which DFT holds as they are. r²SCAN+rVV10 in our DFT code (PAW, 480 eV, dipole correction) relaxed up to 6 Å on each side of the interface, and the same atoms of each slab alone, for up to three pairs of endings. The values are those of the pair with the highest work of separation less the cost of its two cuts, which is the potential's less what the bare slabs gain in DFT. Band edges are those of the unstrained bulk crystals in HSE06, plus any spin–orbit shift from r²SCAN in VASP, lined up by the atoms' potentials in each slab's middle, and followed to the interface along any field there.", "check_against_measurements": {"summary": "The valence offsets were compared with published measurements on 103 pairs, whatever face was measured, and the conduction offsets on 40, many of them derived from measured gaps. They were 0.91 and 0.93 eV off (root mean square). Half of the valence offsets were within 0.38 eV, but 19 missed by over 1 eV, and the worst by 3.9 eV. Sorted afterwards, those with a face that is said to be made neutral by a partly filled plane, or with a warning of a field, did no better than predicting no change, and those with a gap of over 6 eV were about 1.2 eV off. The work and the dipole are unchecked. About a fifth of the library was added after this comparison: most of its magnets, ordered alloys and semimetals, every crystal of over 24 atoms, and those with Pr, Nd or a noble gas.", "properties": {"valence offset": {"bar": "missed, with a mean error in a change of 0.92 eV, against a bar of 0.35 and 1.76 for predicting no change", "least_change_taken_as_resolved": "0.95 eV"}, "conduction offset": {"bar": "missed, with a mean error in a change of 0.70 eV, against a bar of 0.35 and 1.42 for predicting no change", "least_change_taken_as_resolved": "0.95 eV"}}}, "known_limit": "Our DFT code often warns that a k-mesh, which is shifted off Γ, lacks the crystal's symmetry. For 107 bulk crystals with that warning, the HSE06 gaps were within 0.1 eV of VASP's. Its effect on the slabs is untested.", "warnings": ["Nothing tests how far the two crystals would react in time, or whether this interface could be grown. Other faces, endings or oxygen contents can give very different values."], "caution": "Some of these results are doubtful; see the notes after them.", "substrate": {"formula": "PaOBr3", "space_group": "C2/m", "lattice_lengths_A": [17.25, 3.999, 9.626], "face": "(001)", "cells_in_the_ending": 1, "outer_planes_before_relaxing": "Br, PaBr at 2.0 Å, Br at 2.2 Å", "on_the_relaxed_bare_face": "each element's outermost atom lies at a depth of 0.0 Å for Br, 2.2 Å for Pa and 3.0 Å for O", "hse06_gap_eV": 2.8, "r2scan_rvv10_gap_without_spin_orbit_coupling_eV": 2.04, "spin_orbit_coupling_included": true, "bare_ionisation_energy_eV": 7.63, "bare_electron_affinity_eV": 4.83}, "film": {"formula": "SiGe", "space_group": "F-43m", "lattice_lengths_A": [5.53, 5.53, 5.53], "face": "(110)", "cells_in_the_ending": 1, "outer_planes_before_relaxing": "SiGe, SiGe at 2.0 Å", "on_the_relaxed_bare_face": "each element's outermost atom lies at a depth of 0.0 Å for Ge and 0.7 Å for Si", "note": "The lattice lengths are the unstrained crystal's, and the bare levels the strained film's.", "hse06_gap_eV": 1.01, "r2scan_rvv10_gap_without_spin_orbit_coupling_eV": 0.72, "spin_orbit_coupling_included": true, "bare_ionisation_energy_eV": 5.25, "bare_electron_affinity_eV": 4.24}, "fit": "3 cells of SiGe(110) on 2 of PaOBr₃(001), with [1-10] along [010], in 69.0 Å² and 138 atoms; the film is strained by +4.0% and +2.2% in the plane and −1.7% along its normal", "values": {"valence_offset_eV": 1.97, "conduction_offset_eV": 0.17, "work_of_separation_J_per_m2": 0.23, "shortest_distance_across_A": 2.52, "interface_dipole_eV": -0.42, "alignment": "staggered (type II), with the lower conduction edge in PaOBr₃ and the higher valence edge in SiGe"}, "standard_errors": {}, "definitions": {"valence_offset_eV": "The film's valence edge less the substrate's.", "conduction_offset_eV": "The film's conduction edge less the substrate's.", "work_of_separation_J_per_m2": "The energy to part the interface into two relaxed slabs, with the film still strained.", "shortest_distance_across_A": "The shortest distance between an atom of the substrate and one of the film.", "interface_dipole_eV": "How far joining raises the film's levels against the substrate's, from where a common vacuum level puts them."}, "search": ["the learned potential PET-MAD, with D3's dispersion, relaxed 32 placings, and has a work of separation of 0.51 J/m² for this one", "PaOBr₃ ends, before relaxing and in one cell of its face, in Br, PaBr at 2.0 Å, Br at 2.2 Å", "SiGe ends, before relaxing and in one cell of its face, in SiGe, SiGe at 2.0 Å", "the far face of SiGe, away from the interface, is capped with hydrogen, which the count of atoms includes"], "other_endings": [], "bonding": "shortest distance across 2.52 Å (Si–Br, the film's atom first); contacts within 1.17 times their covalent radii and 0.7 Å of both atoms' shortest: Si–Br 1.4 per nm² at 2.52 Å, Ge–Br 1.4 per nm² at 2.74 Å", "structure": {"cell_A": [[3.999, 0.0, 0.0], [0.0, 17.25, 0.0], [0.0, 0.0, 64.0]], "symbols": "Br Br Pa Br O O Br Pa Br Br Br Br Pa Br O O Br Pa Br Br Br Br Pa Br O O Br Pa Br Br Br Br Pa Br O O Br Pa Br Br Br Br Pa Br O O Br Pa Br Br Br Br Pa Br O O Br Pa Br Br Ge Si Ge Si Ge Si Ge Si Ge Si Ge Si Ge Si Ge Si Ge Si Ge Si Ge Si Ge Si H H Ge Si Ge Si Ge Si Ge Si Ge Si Ge Si Ge Si Ge Si Ge Si Ge Si Ge Si Ge Si H H Ge Si Ge Si Ge Si Ge Si Ge Si Ge Si Ge Si Ge Si Ge Si Ge Si Ge Si Ge Si H H", "substrate_atoms": 60, "positions_from_the_learned_potential_A": [[2.0, 1.9, 7.43], [2.0, 7.73, 9.44], [3.99, 1.77, 9.63], [0.01, 4.44, 9.74], [1.99, 1.73, 10.51], [4.0, 1.59, 12.04], [0.0, 7.5, 12.85], [2.0, 1.54, 12.94], [2.0, 4.18, 13.21], [0.0, 1.41, 15.08], [2.0, 6.46, 16.12], [0.0, 3.68, 17.99], [0.0, 6.33, 18.27], [2.0, 0.36, 18.36], [2.0, 6.29, 19.14], [4.0, 6.08, 20.57], [2.0, 3.38, 21.35], [2.0, 6.04, 21.44], [4.0, 0.06, 21.72], [0.0, 5.91, 23.59], [4.0, 2.34, 24.63], [0.0, 8.18, 26.5], [2.0, 2.2, 26.78], [2.0, 4.87, 26.86], [0.0, 2.14, 27.74], [2.0, 1.99, 29.28], [2.0, 8.07, 30.34], [0.0, 1.96, 30.02], [0.02, 4.61, 30.46], [2.03, 1.63, 32.47], [4.0, 10.52, 7.43], [0.0, 16.35, 9.44], [1.99, 10.39, 9.63], [2.01, 13.06, 9.74], [3.99, 10.36, 10.51], [2.0, 10.22, 12.04], [2.0, 16.12, 12.85], [4.0, 10.16, 12.94], [4.0, 12.81, 13.21], [2.0, 10.03, 15.08], [4.0, 15.08, 16.12], [2.0, 12.31, 17.99], [2.0, 14.95, 18.27], [4.0, 8.99, 18.36], [0.0, 14.92, 19.14], [2.0, 14.7, 20.57], [0.0, 12.0, 21.35], [4.0, 14.66, 21.44], [2.0, 8.68, 21.72], [2.0, 14.53, 23.59], [2.0, 10.96, 24.63], [2.0, 16.81, 26.5], [0.0, 10.83, 26.78], [4.0, 13.49, 26.86], [2.0, 10.77, 27.74], [0.01, 10.71, 29.29], [0.02, 16.53, 30.27], [2.01, 10.74, 30.02], [2.03, 13.41, 30.26], [0.04, 11.22, 32.48], [0.09, 11.57, 55.27], [2.09, 12.91, 55.28], [2.08, 14.41, 53.41], [0.09, 10.06, 53.41], [0.08, 11.52, 51.49], [2.08, 12.94, 51.49], [2.08, 14.4, 49.57], [0.08, 10.06, 49.57], [0.08, 11.53, 47.65], [2.08, 12.94, 47.65], [2.08, 8.65, 45.72], [0.08, 10.06, 45.72], [0.08, 11.53, 43.8], [2.08, 12.94, 43.8], [2.08, 14.4, 41.88], [0.08, 10.06, 41.88], [0.08, 11.53, 39.96], [2.08, 12.94, 39.96], [2.08, 14.37, 37.99], [0.08, 10.07, 38.03], [0.08, 11.49, 36.09], [2.08, 12.92, 36.01], [2.07, 14.33, 33.99], [0.07, 9.72, 34.39], [0.09, 10.75, 56.57], [2.09, 13.71, 56.54], [0.09, 5.82, 55.27], [2.09, 7.16, 55.28], [2.08, 8.66, 53.41], [0.09, 4.31, 53.41], [0.08, 5.77, 51.49], [2.08, 7.19, 51.49], [2.08, 8.65, 49.57], [0.08, 4.31, 49.57], [0.08, 5.78, 47.65], [2.08, 7.19, 47.65], [2.08, 2.9, 45.72], [0.08, 4.31, 45.72], [0.08, 5.78, 43.8], [2.08, 7.19, 43.8], [2.08, 8.65, 41.88], [0.08, 4.31, 41.88], [0.08, 5.78, 39.96], [2.08, 7.19, 39.96], [2.08, 8.66, 38.05], [0.08, 4.33, 38.04], [0.07, 5.8, 36.13], [2.07, 7.21, 36.13], [2.07, 8.36, 34.01], [0.07, 4.69, 33.97], [0.09, 5.0, 56.57], [2.09, 7.96, 56.54], [0.09, 0.07, 55.27], [2.09, 1.41, 55.28], [2.08, 2.91, 53.41], [0.09, 15.81, 53.41], [0.08, 0.02, 51.49], [2.08, 1.44, 51.49], [2.08, 2.9, 49.57], [0.08, 15.81, 49.57], [0.08, 0.03, 47.65], [2.08, 1.44, 47.65], [2.08, 14.4, 45.72], [0.08, 15.81, 45.72], [0.08, 0.03, 43.8], [2.08, 1.44, 43.8], [2.08, 2.9, 41.88], [0.08, 15.81, 41.88], [0.08, 0.03, 39.96], [2.08, 1.44, 39.96], [2.08, 2.93, 38.06], [0.08, 15.82, 37.96], [0.07, 0.16, 36.05], [2.07, 1.55, 36.08], [2.07, 3.33, 34.39], [0.08, 15.44, 34.73], [0.09, 16.5, 56.57], [2.09, 2.21, 56.54]], "relaxed_positions_A": [[2.0, 1.9, 7.43], [2.0, 7.73, 9.44], [3.99, 1.77, 9.63], [0.01, 4.44, 9.74], [1.99, 1.73, 10.51], [4.0, 1.59, 12.04], [0.0, 7.5, 12.85], [2.0, 1.54, 12.94], [2.0, 4.18, 13.21], [0.0, 1.41, 15.08], [2.0, 6.46, 16.12], [0.0, 3.68, 17.99], [0.0, 6.33, 18.27], [2.0, 0.36, 18.36], [2.0, 6.29, 19.14], [4.0, 6.08, 20.57], [2.0, 3.38, 21.35], [2.0, 6.04, 21.44], [4.0, 0.06, 21.72], [0.0, 5.91, 23.59], [4.0, 2.34, 24.63], [0.0, 8.18, 26.5], [2.0, 2.2, 26.78], [2.0, 4.87, 26.86], [0.0, 2.13, 27.69], [2.0, 2.03, 29.17], [2.0, 8.12, 30.31], [0.0, 1.95, 29.95], [0.0, 4.57, 30.47], [2.02, 1.64, 32.29], [4.0, 10.52, 7.43], [0.0, 16.35, 9.44], [1.99, 10.39, 9.63], [2.01, 13.06, 9.74], [3.99, 10.36, 10.51], [2.0, 10.22, 12.04], [2.0, 16.12, 12.85], [4.0, 10.16, 12.94], [4.0, 12.81, 13.21], [2.0, 10.03, 15.08], [4.0, 15.08, 16.12], [2.0, 12.31, 17.99], [2.0, 14.95, 18.27], [4.0, 8.99, 18.36], [0.0, 14.92, 19.14], [2.0, 14.7, 20.57], [0.0, 12.0, 21.35], [4.0, 14.66, 21.44], [2.0, 8.68, 21.72], [2.0, 14.53, 23.59], [2.0, 10.96, 24.63], [2.0, 16.81, 26.5], [0.0, 10.83, 26.78], [4.0, 13.49, 26.86], [2.0, 10.8, 27.69], [0.0, 10.71, 29.18], [0.01, 16.53, 30.05], [2.0, 10.77, 29.95], [2.01, 13.42, 30.16], [0.03, 11.16, 32.32], [0.08, 11.57, 55.22], [2.08, 12.92, 55.24], [2.08, 14.41, 53.37], [0.08, 10.06, 53.37], [0.07, 11.53, 51.44], [2.07, 12.94, 51.45], [2.07, 14.4, 49.52], [0.07, 10.07, 49.52], [0.07, 11.53, 47.6], [2.07, 12.94, 47.6], [2.07, 8.65, 45.68], [0.07, 10.07, 45.68], [0.07, 11.53, 43.76], [2.07, 12.94, 43.76], [2.07, 14.4, 41.83], [0.07, 10.07, 41.83], [0.07, 11.53, 39.91], [2.07, 12.94, 39.91], [2.07, 14.35, 37.92], [0.07, 10.06, 37.99], [0.07, 11.46, 36.01], [2.07, 12.87, 35.96], [2.07, 14.34, 34.0], [0.06, 9.67, 34.35], [0.08, 10.75, 56.52], [2.08, 13.71, 56.5], [0.08, 5.82, 55.22], [2.08, 7.17, 55.24], [2.08, 8.66, 53.37], [0.08, 4.31, 53.37], [0.07, 5.78, 51.44], [2.07, 7.19, 51.45], [2.07, 8.65, 49.52], [0.07, 4.32, 49.52], [0.07, 5.78, 47.6], [2.07, 7.19, 47.6], [2.07, 2.9, 45.68], [0.07, 4.32, 45.68], [0.07, 5.78, 43.76], [2.07, 7.19, 43.76], [2.07, 8.65, 41.83], [0.07, 4.32, 41.83], [0.07, 5.78, 39.91], [2.07, 7.19, 39.91], [2.07, 8.66, 38.0], [0.07, 4.34, 38.0], [0.06, 5.81, 36.1], [2.06, 7.21, 36.09], [2.06, 8.34, 33.95], [0.06, 4.67, 33.95], [0.08, 5.0, 56.52], [2.08, 7.96, 56.5], [0.08, 0.07, 55.22], [2.08, 1.42, 55.24], [2.08, 2.91, 53.37], [0.08, 15.81, 53.37], [0.07, 0.03, 51.44], [2.07, 1.44, 51.45], [2.07, 2.9, 49.52], [0.07, 15.82, 49.52], [0.07, 0.03, 47.6], [2.07, 1.44, 47.6], [2.07, 14.4, 45.68], [0.07, 15.82, 45.68], [0.07, 0.03, 43.76], [2.07, 1.44, 43.76], [2.07, 2.9, 41.83], [0.07, 15.82, 41.83], [0.07, 0.03, 39.91], [2.07, 1.44, 39.91], [2.07, 2.95, 38.01], [0.07, 15.81, 37.92], [0.07, 0.19, 35.99], [2.07, 1.56, 36.04], [2.06, 3.36, 34.42], [0.07, 15.46, 34.71], [0.08, 16.5, 56.52], [2.08, 2.21, 56.5]], "largest_force_eV_per_A": 0.069}, "notes_on_the_results": {"warnings": ["Alone, the slab of SiGe has states deep in its gap, as a face that isn't fully reconstructed does. Its bare levels, the dipole and the work may therefore be far from a real surface's, and so may the line-up where the crystals hardly bond."]}, "run_times": ["structure search with the learned potential PET-MAD and D3 (138 atoms): 241 s on 16 vCPUs (AMD EPYC).", "r²SCAN+rVV10 potentials and edges of a bulk crystal in our DFT code (10 atoms): 23 s on 16 vCPUs (AMD EPYC).", "HSE06 band edges of a bulk crystal in our DFT code (10 atoms): 39 s on 16 vCPUs (AMD EPYC).", "r²SCAN+rVV10 potentials and edges of a bulk crystal in our DFT code (2 atoms): 3 s on 16 vCPUs (AMD EPYC).", "HSE06 band edges of a bulk crystal in our DFT code (2 atoms): 4 s on 16 vCPUs (AMD EPYC).", "r²SCAN+rVV10 relaxation of a slab in our DFT code, 2 runs (60 to 138 atoms): 607 to 3,909 s each on 16 vCPUs (Intel Xeon).", "r²SCAN+rVV10 single point of a slab in our DFT code, 2 runs (60 to 138 atoms): 185 to 2,349 s each on 16 vCPUs (Intel Xeon).", "r²SCAN+rVV10 relaxation of a slab in our DFT code (78 atoms): 134 s on 16 vCPUs (Intel Xeon).", "r²SCAN+rVV10 single point of a slab in our DFT code (78 atoms): 164 s on 16 vCPUs (Intel Xeon)."]}